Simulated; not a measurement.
{"material": "Pm-3m TbMg(100) on Pmn2₁ Cu₂CdSiS₄(010)", "family": "metals on semiconductors and insulators", "design": {"substrate": "Cu2CdSiS4", "film": "TbMg", "fit": 1}, "method": "One abrupt interface between two stoichiometric slabs in vacuum, at 0 K, with the film strained to the substrate. Each crystal was relaxed beforehand in r²SCAN+rVV10 in VASP. The learned potential PET-MAD ranked its faces and endings, and with D3 chose the arrangement, and but for a ferromagnet set the film's thinning and inner displacements and each slab's far face, which DFT holds as they are. r²SCAN+rVV10 in our DFT code (PAW, 480 eV, dipole correction) relaxed up to 6 Å on each side of the interface, and the same atoms of each slab alone, for up to three pairs of endings. The values are those of the pair with the highest work of separation less what its two cuts cost in the potential. Band edges are those of the unstrained bulk crystals in HSE06, plus any spin–orbit shift from r²SCAN in VASP, lined up by the atoms' potentials in each slab's middle, and followed to the interface along any field there.", "check_against_measurements": {"summary": "The barriers were compared with published measurements on 249 pairs, whatever face was measured and with a pair's two barriers related by its measured gap, and were 0.45 eV off for electrons and 0.53 for holes (root mean square), with the largest misses on wide gaps. Their differences between two substrates under one metal beat predicting none, though for electrons only narrowly without the gaps of over 5 eV, but those between two metals on one substrate didn't: they were 0.44 eV off against 0.38, though 70% of those measured at 0.2 eV or more had the right sign. The works were compared with those of 62 pairs, mostly from liquid drops on ceramics or glass and then raised by 28% (the median by which the solid metals' calculated surface energies exceed their liquids' measured surface tensions), and were 0.76 J/m² too high on average, most of all on nitrides, SiC and diamond, and their differences were worse than predicting none (1.04 against 0.54 J/m²). The dipole is unchecked. Where two metals' barriers were calculated to differ by 0.65 eV or more, the measured difference was typically a third of that, so a ranking of metals is the calculation's, and may not hold in real contacts. The 25 electron barriers that were calculated at 0.6 eV or less, with 1.5 eV or more for holes, were 0.5 eV too low on average. About a fifth of the library was added after this comparison: most of its magnets, ordered alloys and semimetals, every crystal of over 24 atoms, and those with Pr, Nd or a noble gas. Eleven electron barriers with those metals, seven of them Cr's, were then 0.77 eV off, or 0.43 without Cr on BN, which was 2.2 eV too low. Three more were stopped unfinished.", "properties": {"electron barrier": {"bar": "missed, with an error in a change of substrate of 0.63 eV, against a bar of 0.40 and 1.31 for predicting no change", "least_change_taken_as_resolved": "0.65 eV"}, "hole barrier": {"bar": "missed, with an error in a change of substrate of 0.80 eV, against a bar of 0.40 and 1.71 for predicting no change", "least_change_taken_as_resolved": "0.8 eV"}}, "failed": {"a barrier's change between two metals on one substrate": "an error of 0.44 eV, against a bar of 0.40 and 0.38 for predicting no change", "work of separation": "an error in a change of 1.04 J/m², against a bar of 0.45 and 0.54 for predicting no change"}}, "warnings": ["The 4f electrons of Tb are held in the core, as for a trivalent atom.", "Nothing tests whether the two crystals would react, or whether this interface could be grown. Other faces, endings or oxygen contents can give very different values."], "caution": "Some of these results are doubtful; see the notes after them.", "substrate": {"formula": "Cu2CdSiS4", "space_group": "Pmn2_1", "lattice_lengths_A": [7.579, 6.415, 6.223], "face": "(010)", "cells_in_the_ending": 1, "outer_planes_before_relaxing": "Cu₂S₂, SiS at 0.9 Å, CdS at 1.2 Å", "hse06_gap_eV": 2.36, "spin_orbit_coupling_included": true, "bare_ionisation_energy_eV": 5.95, "bare_electron_affinity_eV": 3.59}, "film": {"formula": "TbMg", "space_group": "Pm-3m", "lattice_lengths_A": [3.788, 3.788, 3.788], "face": "(100)", "cells_in_the_ending": 1, "outer_planes_before_relaxing": "Tb, Mg at 1.9 Å", "bare_work_function_eV": 2.91}, "fit": "10 cells of TbMg(100) on 3 of Cu₂CdSiS₄(010), with [010] along [100], in 141.5 Å² and 272 atoms; the film is strained by +0.0% and −1.4% in the plane and +1.0% along its normal", "values": {"electron_barrier_eV": 1.12, "hole_barrier_eV": 1.24, "work_of_separation_J_per_m2": 2.89, "shortest_distance_across_A": 2.44, "interface_dipole_eV": -1.81}, "standard_errors": {}, "definitions": {"electron_barrier_eV": "The substrate's conduction edge less the Fermi level.", "hole_barrier_eV": "The Fermi level less the substrate's valence edge.", "work_of_separation_J_per_m2": "The energy to part the interface into two relaxed slabs, with the film still strained.", "shortest_distance_across_A": "The shortest distance between an atom of the substrate and one of the film.", "interface_dipole_eV": "How far joining raises the film's levels against the substrate's, from where a common vacuum level puts them."}, "search": ["the learned potential PET-MAD, with D3's dispersion, relaxed 32 placings of 2 pairs of endings, and has a work of separation of 2.94 J/m² for this one", "Cu₂CdSiS₄ ends, before relaxing and in one cell of its face, in Cu₂S₂, SiS at 0.9 Å, CdS at 1.2 Å", "TbMg ends, before relaxing and in one cell of its face, in Tb, Mg at 1.9 Å", "the potential has no spin, and was given Y in place of Tb"], "other_endings": [], "bonding": "shortest distance across 2.44 Å (Mg–S, the film's atom first); contacts within 1.17 times their covalent radii and 0.7 Å of both atoms' shortest: Mg–S 3.5 per nm² at 2.44–2.64 Å, Tb–S 19.1 per nm² at 2.65–3.02 Å, Tb–Cu 14.8 per nm² at 2.75–3.25 Å, Tb–Si 2.1 per nm² at 2.85–3.18 Å, Mg–Cu 1.4 per nm² at 2.95–2.99 Å, Tb–Cd 1.4 per nm² at 3.06–3.28 Å", "structure": {"cell_A": [[0.0, 7.579, 0.0], [-18.67, 0.0, 0.0], [0.0, 0.0, 53.76]], "symbols": "S S Cu Cu S Si Cd S S Cd Si S Cu Cu S S S S Cu Cu S Si Cd S S Cd Si S Cu Cu S S S S Cu Cu S Si Cd S S Cd Si S Cu Cu S S S S Cu Cu S Si Cd S S Cd Si S Cu Cu S S S S Cu Cu S Si Cd S S Cd Si S Cu Cu S S S S Cu Cu S Si Cd S S Cd Si S Cu Cu S S S S Cu Cu S Si Cd S S Cd Si S Cu Cu S S S S Cu Cu S Si Cd S S Cd Si S Cu Cu S S S S Cu Cu S Si Cd S S Cd Si S Cu Cu S S S S Cu Cu S Si Cd S S Cd Si S Cu Cu S S S S Cu Cu S Si Cd S S Cd Si S Cu Cu S S S S Cu Cu S Si Cd S S Cd Si S Cu Cu S S Mg Tb Mg Tb Mg Tb Mg Tb Mg Tb Mg Tb Mg Tb Mg Tb Mg Tb Mg Tb Mg Tb Mg Tb Mg Tb Mg Tb Mg Tb Mg Tb Mg Tb Mg Tb Mg Tb Mg Tb Mg Tb Mg Tb Mg Tb Mg Tb Mg Tb Mg Tb Mg Tb Mg Tb Mg Tb Mg Tb Mg Tb Mg Tb Mg Tb Mg Tb Mg Tb Mg Tb Mg Tb Mg Tb Mg Tb Mg Tb", "substrate_atoms": 192, "positions_from_the_learned_potential_A": [[-11.63, 1.71, 7.31], [-11.63, 5.88, 7.31], [-9.55, 1.84, 8.05], [-9.55, 5.73, 8.06], [-8.31, 7.58, 8.06], [-12.38, 0.0, 8.33], [-12.33, 3.8, 8.56], [-8.68, 3.79, 8.72], [-11.86, 0.0, 10.44], [-9.31, 0.0, 10.47], [-9.29, 3.79, 10.78], [-11.42, 3.79, 10.95], [-6.21, 1.86, 11.63], [-6.21, 5.73, 11.62], [-8.49, 2.07, 11.76], [-8.49, 5.52, 11.75], [-11.61, 1.7, 13.78], [-11.61, 5.88, 13.78], [-9.34, 1.91, 13.89], [-9.34, 5.67, 13.89], [-8.31, 0.0, 14.62], [-12.4, 0.0, 14.8], [-12.43, 3.79, 14.99], [-8.74, 3.79, 15.06], [-11.85, 0.0, 16.87], [-9.32, 0.0, 16.94], [-9.29, 3.79, 17.13], [-11.43, 3.79, 17.32], [-6.23, 1.88, 18.05], [-6.23, 5.7, 18.05], [-8.49, 2.09, 18.16], [-8.49, 5.49, 18.16], [-11.61, 1.7, 20.19], [-11.61, 5.88, 20.19], [-9.34, 1.91, 20.3], [-9.34, 5.67, 20.3], [-8.31, 0.0, 21.03], [-12.4, 0.0, 21.22], [-12.43, 3.79, 21.41], [-8.74, 3.79, 21.48], [-11.85, 0.0, 23.29], [-9.32, 0.0, 23.36], [-9.29, 3.79, 23.54], [-11.43, 3.79, 23.73], [-6.23, 1.88, 24.46], [-6.23, 5.7, 24.46], [-8.49, 2.09, 24.57], [-8.49, 5.49, 24.57], [-11.61, 1.74, 26.58], [-11.58, 5.91, 26.64], [-9.34, 1.77, 26.7], [-9.29, 5.51, 26.77], [-8.37, 7.46, 27.57], [-12.45, 0.05, 27.58], [-12.38, 3.79, 27.89], [-8.76, 3.59, 27.94], [-12.16, 0.47, 29.63], [-9.41, 0.25, 29.88], [-9.27, 3.56, 30.09], [-11.21, 4.57, 30.1], [-5.34, 2.02, 30.38], [-5.72, 5.73, 31.48], [-5.98, 1.83, 32.58], [-7.83, 5.25, 30.59], [-5.41, 1.71, 7.31], [-5.4, 5.88, 7.31], [-3.33, 1.84, 8.05], [-3.33, 5.73, 8.06], [-2.08, 7.58, 8.06], [-6.16, 0.0, 8.33], [-6.11, 3.8, 8.56], [-2.46, 3.79, 8.72], [-5.64, 0.0, 10.44], [-3.09, 0.0, 10.47], [-3.07, 3.79, 10.78], [-5.2, 3.79, 10.95], [-18.66, 1.86, 11.63], [-18.66, 5.73, 11.62], [-2.26, 2.07, 11.76], [-2.26, 5.52, 11.75], [-5.38, 1.7, 13.78], [-5.38, 5.88, 13.78], [-3.11, 1.91, 13.89], [-3.11, 5.67, 13.89], [-2.09, 0.0, 14.62], [-6.18, 0.0, 14.8], [-6.2, 3.79, 14.99], [-2.52, 3.79, 15.06], [-5.63, 0.0, 16.87], [-3.09, 0.0, 16.94], [-3.07, 3.79, 17.13], [-5.2, 3.79, 17.32], [-0.0, 1.88, 18.05], [-0.0, 5.7, 18.05], [-2.27, 2.09, 18.16], [-2.27, 5.49, 18.16], [-5.38, 1.7, 20.19], [-5.38, 5.88, 20.19], [-3.11, 1.91, 20.3], [-3.11, 5.67, 20.3], [-2.09, 0.0, 21.03], [-6.18, 0.0, 21.22], [-6.2, 3.79, 21.41], [-2.52, 3.79, 21.48], [-5.63, 0.0, 23.29], [-3.09, 0.0, 23.36], [-3.07, 3.79, 23.54], [-5.2, 3.79, 23.73], [-0.0, 1.88, 24.46], [-0.0, 5.7, 24.46], [-2.27, 2.09, 24.57], [-2.27, 5.49, 24.57], [-5.48, 1.69, 26.64], [-5.43, 5.84, 26.64], [-3.24, 1.93, 26.66], [-3.16, 5.73, 26.66], [-2.08, 0.1, 27.29], [-6.23, 7.54, 27.66], [-6.25, 3.78, 27.94], [-2.55, 3.8, 27.7], [-5.46, 7.54, 29.7], [-2.87, 6.82, 29.52], [-2.47, 4.33, 29.84], [-4.71, 4.09, 30.13], [-16.93, 1.83, 31.02], [-16.94, 5.74, 31.07], [-2.27, 1.78, 32.3], [-2.23, 5.71, 32.53], [-17.85, 1.71, 7.31], [-17.85, 5.88, 7.31], [-15.77, 1.84, 8.05], [-15.77, 5.73, 8.06], [-14.53, 7.58, 8.06], [-18.61, 0.0, 8.33], [-18.55, 3.8, 8.56], [-14.91, 3.79, 8.72], [-18.09, 0.0, 10.44], [-15.54, 0.0, 10.47], [-15.52, 3.79, 10.78], [-17.65, 3.79, 10.95], [-12.44, 1.86, 11.63], [-12.44, 5.73, 11.62], [-14.71, 2.07, 11.76], [-14.71, 5.52, 11.75], [-17.83, 1.7, 13.78], [-17.83, 5.88, 13.78], [-15.56, 1.91, 13.89], [-15.56, 5.67, 13.89], [-14.54, 0.0, 14.62], [-18.63, 0.0, 14.8], [-18.65, 3.79, 14.99], [-14.96, 3.79, 15.06], [-18.08, 0.0, 16.87], [-15.54, 0.0, 16.94], [-15.52, 3.79, 17.13], [-17.65, 3.79, 17.32], [-12.45, 1.88, 18.05], [-12.45, 5.7, 18.05], [-14.72, 2.09, 18.16], [-14.72, 5.49, 18.16], [-17.83, 1.7, 20.19], [-17.83, 5.88, 20.19], [-15.56, 1.91, 20.3], [-15.56, 5.67, 20.3], [-14.54, 0.0, 21.03], [-18.63, 0.0, 21.22], [-18.65, 3.79, 21.41], [-14.96, 3.79, 21.48], [-18.08, 0.0, 23.29], [-15.54, 0.0, 23.36], [-15.52, 3.79, 23.54], [-17.65, 3.79, 23.73], [-12.45, 1.88, 24.46], [-12.45, 5.7, 24.46], [-14.72, 2.09, 24.57], [-14.72, 5.49, 24.57], [-17.75, 1.67, 26.58], [-17.76, 5.98, 26.59], [-15.5, 1.96, 26.74], [-15.52, 5.58, 26.72], [-14.57, 7.56, 27.33], [-18.65, 0.05, 27.63], [-0.12, 3.82, 27.31], [-14.91, 3.78, 27.95], [-18.16, 0.07, 29.77], [-15.09, 7.18, 29.8], [-15.69, 3.81, 29.98], [-17.87, 3.86, 29.75], [-9.47, 1.95, 31.77], [-9.76, 5.72, 31.7], [-13.52, 1.91, 32.41], [-13.51, 5.7, 32.43], [-9.71, 1.87, 46.45], [-11.58, 7.55, 44.48], [-9.71, 1.87, 42.55], [-11.58, 7.55, 40.65], [-9.71, 1.87, 38.73], [-11.56, 7.56, 36.84], [-9.75, 1.77, 34.65], [-11.64, 0.03, 32.31], [-5.98, 1.87, 46.45], [-7.84, 7.55, 44.48], [-5.97, 1.87, 42.55], [-7.84, 7.55, 40.65], [-5.98, 1.87, 38.73], [-7.89, 7.52, 36.78], [-5.97, 1.86, 35.09], [-7.78, 7.42, 32.69], [-2.24, 1.87, 46.45], [-4.11, 7.55, 44.48], [-2.24, 1.87, 42.55], [-4.11, 7.55, 40.65], [-2.24, 1.87, 38.73], [-4.07, 7.54, 36.84], [-2.11, 1.92, 34.91], [-4.07, 7.55, 33.06], [-17.18, 1.87, 46.45], [-0.38, 7.55, 44.48], [-17.18, 1.87, 42.55], [-0.37, 7.55, 40.65], [-17.18, 1.87, 38.73], [-0.35, 7.57, 36.83], [-17.38, 1.96, 34.66], [-0.3, 7.55, 32.42], [-13.44, 1.87, 46.45], [-15.31, 7.55, 44.48], [-13.44, 1.87, 42.55], [-15.31, 7.55, 40.65], [-13.44, 1.87, 38.73], [-15.39, 7.56, 36.74], [-13.39, 1.84, 34.94], [-15.38, 0.01, 32.86], [-9.71, 5.66, 46.45], [-11.58, 3.76, 44.48], [-9.71, 5.66, 42.55], [-11.58, 3.76, 40.65], [-9.71, 5.66, 38.73], [-11.54, 3.77, 36.79], [-9.83, 5.75, 34.65], [-11.62, 3.77, 32.69], [-5.98, 5.66, 46.45], [-7.84, 3.76, 44.48], [-5.97, 5.66, 42.55], [-7.84, 3.76, 40.65], [-5.98, 5.66, 38.73], [-7.91, 3.78, 36.78], [-5.95, 5.65, 34.85], [-7.78, 3.8, 32.88], [-2.24, 5.66, 46.45], [-4.11, 3.76, 44.48], [-2.24, 5.66, 42.55], [-4.11, 3.76, 40.65], [-2.24, 5.66, 38.73], [-4.09, 3.76, 36.85], [-2.11, 5.59, 35.01], [-4.06, 3.75, 32.83], [-17.18, 5.66, 46.45], [-0.38, 3.76, 44.48], [-17.18, 5.66, 42.55], [-0.37, 3.76, 40.65], [-17.18, 5.66, 38.73], [-0.34, 3.75, 36.91], [-17.37, 5.59, 34.69], [-0.46, 3.75, 32.08], [-13.44, 5.66, 46.45], [-15.31, 3.76, 44.48], [-13.44, 5.66, 42.55], [-15.31, 3.76, 40.65], [-13.44, 5.66, 38.73], [-15.36, 3.77, 36.75], [-13.39, 5.71, 34.94], [-15.38, 3.79, 32.77]], "relaxed_positions_A": [[-11.63, 1.71, 7.31], [-11.63, 5.88, 7.31], [-9.55, 1.84, 8.05], [-9.55, 5.73, 8.06], [-8.31, 7.58, 8.06], [-12.38, 0.0, 8.33], [-12.33, 3.8, 8.56], [-8.68, 3.79, 8.72], [-11.86, 0.0, 10.44], [-9.31, 0.0, 10.47], [-9.29, 3.79, 10.78], [-11.42, 3.79, 10.95], [-6.21, 1.86, 11.63], [-6.21, 5.73, 11.62], [-8.49, 2.07, 11.76], [-8.49, 5.52, 11.75], [-11.61, 1.7, 13.78], [-11.61, 5.88, 13.78], [-9.34, 1.91, 13.89], [-9.34, 5.67, 13.89], [-8.31, 0.0, 14.62], [-12.4, 0.0, 14.8], [-12.43, 3.79, 14.99], [-8.74, 3.79, 15.06], [-11.85, 0.0, 16.87], [-9.32, 0.0, 16.94], [-9.29, 3.79, 17.13], [-11.43, 3.79, 17.32], [-6.23, 1.88, 18.05], [-6.23, 5.7, 18.05], [-8.49, 2.09, 18.16], [-8.49, 5.49, 18.16], [-11.61, 1.7, 20.19], [-11.61, 5.88, 20.19], [-9.34, 1.91, 20.3], [-9.34, 5.67, 20.3], [-8.31, 0.0, 21.03], [-12.4, 0.0, 21.22], [-12.43, 3.79, 21.41], [-8.74, 3.79, 21.48], [-11.85, 0.0, 23.29], [-9.32, 0.0, 23.36], [-9.29, 3.79, 23.54], [-11.43, 3.79, 23.73], [-6.23, 1.88, 24.46], [-6.23, 5.7, 24.46], [-8.49, 2.09, 24.57], [-8.49, 5.49, 24.57], [-11.62, 1.75, 26.58], [-11.59, 5.9, 26.64], [-9.33, 1.79, 26.71], [-9.31, 5.54, 26.78], [-8.35, 7.48, 27.57], [-12.43, 0.06, 27.61], [-12.4, 3.8, 27.94], [-8.71, 3.62, 27.92], [-12.04, 0.44, 29.64], [-9.39, 0.18, 29.88], [-9.2, 3.53, 30.06], [-11.19, 4.41, 30.15], [-5.18, 1.98, 30.39], [-5.75, 5.68, 31.54], [-6.07, 1.82, 32.52], [-7.82, 5.25, 30.59], [-5.41, 1.71, 7.31], [-5.4, 5.88, 7.31], [-3.33, 1.84, 8.05], [-3.33, 5.73, 8.06], [-2.08, 7.58, 8.06], [-6.16, 0.0, 8.33], [-6.11, 3.8, 8.56], [-2.46, 3.79, 8.72], [-5.64, 0.0, 10.44], [-3.09, 0.0, 10.47], [-3.07, 3.79, 10.78], [-5.2, 3.79, 10.95], [-18.66, 1.86, 11.63], [-18.66, 5.73, 11.62], [-2.26, 2.07, 11.76], [-2.26, 5.52, 11.75], [-5.38, 1.7, 13.78], [-5.38, 5.88, 13.78], [-3.11, 1.91, 13.89], [-3.11, 5.67, 13.89], [-2.09, 0.0, 14.62], [-6.18, 0.0, 14.8], [-6.2, 3.79, 14.99], [-2.52, 3.79, 15.06], [-5.63, 0.0, 16.87], [-3.09, 0.0, 16.94], [-3.07, 3.79, 17.13], [-5.2, 3.79, 17.32], [-0.0, 1.88, 18.05], [-0.0, 5.7, 18.05], [-2.27, 2.09, 18.16], [-2.27, 5.49, 18.16], [-5.38, 1.7, 20.19], [-5.38, 5.88, 20.19], [-3.11, 1.91, 20.3], [-3.11, 5.67, 20.3], [-2.09, 0.0, 21.03], [-6.18, 0.0, 21.22], [-6.2, 3.79, 21.41], [-2.52, 3.79, 21.48], [-5.63, 0.0, 23.29], [-3.09, 0.0, 23.36], [-3.07, 3.79, 23.54], [-5.2, 3.79, 23.73], [-0.0, 1.88, 24.46], [-0.0, 5.7, 24.46], [-2.27, 2.09, 24.57], [-2.27, 5.49, 24.57], [-5.46, 1.7, 26.64], [-5.42, 5.84, 26.63], [-3.22, 1.92, 26.68], [-3.14, 5.73, 26.67], [-2.09, 0.08, 27.3], [-6.2, 7.54, 27.67], [-6.17, 3.79, 27.99], [-2.52, 3.8, 27.72], [-5.45, 7.51, 29.72], [-2.82, 6.91, 29.61], [-2.43, 4.38, 29.83], [-4.66, 4.08, 30.16], [-16.9, 1.82, 31.06], [-16.94, 5.73, 31.1], [-2.33, 1.79, 32.25], [-2.27, 5.67, 32.56], [-17.85, 1.71, 7.31], [-17.85, 5.88, 7.31], [-15.77, 1.84, 8.05], [-15.77, 5.73, 8.06], [-14.53, 7.58, 8.06], [-18.61, 0.0, 8.33], [-18.55, 3.8, 8.56], [-14.91, 3.79, 8.72], [-18.09, 0.0, 10.44], [-15.54, 0.0, 10.47], [-15.52, 3.79, 10.78], [-17.65, 3.79, 10.95], [-12.44, 1.86, 11.63], [-12.44, 5.73, 11.62], [-14.71, 2.07, 11.76], [-14.71, 5.52, 11.75], [-17.83, 1.7, 13.78], [-17.83, 5.88, 13.78], [-15.56, 1.91, 13.89], [-15.56, 5.67, 13.89], [-14.54, 0.0, 14.62], [-18.63, 0.0, 14.8], [-18.65, 3.79, 14.99], [-14.96, 3.79, 15.06], [-18.08, 0.0, 16.87], [-15.54, 0.0, 16.94], [-15.52, 3.79, 17.13], [-17.65, 3.79, 17.32], [-12.45, 1.88, 18.05], [-12.45, 5.7, 18.05], [-14.72, 2.09, 18.16], [-14.72, 5.49, 18.16], [-17.83, 1.7, 20.19], [-17.83, 5.88, 20.19], [-15.56, 1.91, 20.3], [-15.56, 5.67, 20.3], [-14.54, 0.0, 21.03], [-18.63, 0.0, 21.22], [-18.65, 3.79, 21.41], [-14.96, 3.79, 21.48], [-18.08, 0.0, 23.29], [-15.54, 0.0, 23.36], [-15.52, 3.79, 23.54], [-17.65, 3.79, 23.73], [-12.45, 1.88, 24.46], [-12.45, 5.7, 24.46], [-14.72, 2.09, 24.57], [-14.72, 5.49, 24.57], [-17.76, 1.67, 26.57], [-17.77, 5.96, 26.58], [-15.5, 1.94, 26.74], [-15.52, 5.63, 26.72], [-14.56, 7.57, 27.42], [-18.66, 0.04, 27.63], [-0.08, 3.81, 27.38], [-14.94, 3.79, 27.95], [-18.16, 0.05, 29.75], [-15.18, 7.45, 29.89], [-15.71, 3.82, 30.0], [-17.89, 3.81, 29.81], [-9.47, 1.94, 31.75], [-9.79, 5.69, 31.73], [-13.53, 1.91, 32.41], [-13.52, 5.68, 32.41], [-9.74, 1.87, 46.45], [-11.61, 7.55, 44.48], [-9.74, 1.87, 42.54], [-11.61, 7.55, 40.65], [-9.74, 1.87, 38.73], [-11.59, 7.56, 36.85], [-9.79, 1.76, 34.68], [-11.66, 0.02, 32.39], [-6.01, 1.87, 46.45], [-7.88, 7.55, 44.48], [-6.01, 1.87, 42.54], [-7.87, 7.55, 40.65], [-6.01, 1.87, 38.73], [-7.89, 7.52, 36.8], [-5.99, 1.83, 35.02], [-7.82, 7.37, 32.73], [-2.27, 1.87, 46.45], [-4.14, 7.55, 44.48], [-2.27, 1.87, 42.54], [-4.14, 7.55, 40.65], [-2.27, 1.87, 38.73], [-4.1, 7.54, 36.84], [-2.15, 1.87, 34.88], [-4.11, 7.54, 33.04], [-17.21, 1.87, 46.45], [-0.41, 7.55, 44.48], [-17.21, 1.87, 42.54], [-0.41, 7.55, 40.65], [-17.21, 1.87, 38.73], [-0.36, 7.56, 36.85], [-17.43, 1.93, 34.69], [-0.39, 7.54, 32.37], [-13.48, 1.87, 46.45], [-15.34, 7.55, 44.48], [-13.47, 1.87, 42.54], [-15.34, 7.55, 40.65], [-13.48, 1.87, 38.73], [-15.42, 7.56, 36.75], [-13.38, 1.83, 34.91], [-15.41, -0.01, 32.94], [-9.74, 5.66, 46.45], [-11.61, 3.76, 44.48], [-9.74, 5.66, 42.54], [-11.61, 3.76, 40.65], [-9.74, 5.66, 38.73], [-11.57, 3.77, 36.82], [-9.85, 5.76, 34.72], [-11.62, 3.78, 32.81], [-6.01, 5.66, 46.45], [-7.88, 3.76, 44.48], [-6.01, 5.66, 42.54], [-7.87, 3.76, 40.65], [-6.01, 5.66, 38.73], [-7.93, 3.79, 36.78], [-5.96, 5.66, 34.87], [-7.83, 3.8, 32.92], [-2.27, 5.66, 46.45], [-4.14, 3.76, 44.48], [-2.27, 5.66, 42.54], [-4.14, 3.76, 40.65], [-2.27, 5.66, 38.73], [-4.15, 3.75, 36.84], [-2.17, 5.62, 35.0], [-4.13, 3.73, 32.92], [-17.21, 5.66, 46.45], [-0.41, 3.76, 44.48], [-17.21, 5.66, 42.54], [-0.41, 3.76, 40.65], [-17.21, 5.66, 38.73], [-0.38, 3.74, 36.9], [-17.4, 5.62, 34.71], [-0.5, 3.73, 32.14], [-13.48, 5.66, 46.45], [-15.34, 3.76, 44.48], [-13.47, 5.66, 42.54], [-15.34, 3.76, 40.65], [-13.48, 5.66, 38.73], [-15.38, 3.76, 36.74], [-13.4, 5.71, 34.92], [-15.38, 3.78, 32.82]], "largest_force_eV_per_A": 0.038}, "notes_on_the_results": {"known_limit": "The crystals have begun to react or mix, which the values include, where atoms have lost at least half of their shortest bonds to their own crystal and are bonded to the other: 1 S of Cu₂CdSiS₄ (from Cu to Tb), 3 S of Cu₂CdSiS₄ (from Si to Mg), 2 Si of Cu₂CdSiS₄ (from S to Tb), 2 S of Cu₂CdSiS₄ (from Cu to Mg) and 1 Cu of Cu₂CdSiS₄ (from S to Tb). Against measurements of liquid metals on crystals with a gap, this method's works of separation did worse than predicting no change. They are those of ideal, clean faces, and can be many times the measured ones, above all on diamond, SiC and nitrides. Where our DFT code holds a lanthanide's 4f shell in the core, it uses pslibrary's PAW files with an added f projector. That projector was set by agreement with VASP, so a repeat in VASP isn't wholly independent.", "warnings": ["The interface has rearranged, moving an atom of Cu in Cu₂CdSiS₄ by 3.1 Å. The work includes that, and another search could end elsewhere."]}, "run_times": ["structure search with the learned potential PET-MAD and D3 (272 atoms): 981 s on 16 vCPUs (AMD EPYC).", "r²SCAN+rVV10 potentials and edges of a bulk crystal in our DFT code (16 atoms): 8 s on 16 vCPUs (AMD EPYC).", "HSE06 band edges of a bulk crystal in our DFT code (16 atoms): 22 s on 16 vCPUs (AMD EPYC).", "r²SCAN+rVV10 relaxation of a slab in our DFT code, 3 runs (80 to 272 atoms): 59 to 1,958 s each on 16 vCPUs (AMD EPYC).", "r²SCAN+rVV10 single point of a slab in our DFT code (272 atoms): 628 s on 60 vCPUs (AMD EPYC).", "r²SCAN+rVV10 single point of a slab in our DFT code, 2 runs (80 to 192 atoms): 51 to 191 s each on 16 vCPUs (AMD EPYC, Intel Xeon)."]}